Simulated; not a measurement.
{"material": "amorphous Ge₁₈Si₁₇Te₆₅", "family": "chalcogenide glasses", "design": {"Ge": 18, "As": 0, "Sb": 0, "Si": 17, "Ga": 0, "chalcogens": {"Te": 100}}, "nominal_atomic_percent": {"Ge": 18, "Si": 17, "Te": 65.0}, "method": "One small cell of this glass, which a learned potential quenched from the melt. r²SCAN-D3 in the DFT code relaxed the atoms without spin, in a cell whose volume the potential had set, and HSE06 was run on the result. A gap lies between a cell's highest filled and lowest empty levels at Γ. The gap without tail states leaves about four orbitals per hundred atoms out of each band. The formation energy is from the elements' crystals, with no correction. The quench is many orders of magnitude faster than any real melt's, and the glass has no hydrogen or pores, so a deposited film may be denser or lighter. This composition may crystallise or unmix when it is really melted. In tests r²SCAN-D3 lowered the potential's resting cells by 20 to 75 meV/atom, so the potential's structures are approximate.", "check_against_measurements": "None of these values has been checked against measurements.", "atoms_in_the_cell": {"Ge": 14, "Si": 13, "Te": 51}, "shows_crystalline_order": false, "formation_energy_ev_per_atom": 0.043, "r2scan_gap_ev": 0.554, "r2scan_gap_without_tail_states_ev": 0.989, "hse06_gap_ev": 0.842, "hse06_gap_without_tail_states_ev": 1.338, "relaxation": {"converged": true, "steps": 14, "energy_change_ev": -2.301, "largest_force_left_ev_per_angstrom": 0.05}, "structure_from_the_learned_potential": {"cubic_cell_side_angstrom": 14.036, "positions_angstrom": {"Ge": [[2.812, 6.544, 2.426], [9.667, 7.994, 9.812], [4.774, 2.305, 5.768], [0.089, 13.528, 1.201], [11.019, 2.562, 9.842], [3.964, 13.726, 0.406], [13.466, 3.393, 1.372], [2.575, 2.929, 2.683], [7.05, 1.959, 2.947], [0.727, 9.863, 11.109], [10.325, 10.891, 1.664], [10.519, 1.276, 2.311], [6.472, 8.083, 2.783], [11.353, 10.431, 7.244]], "Si": [[12.925, 0.171, 8.59], [6.088, 6.26, 13.021], [7.512, 1.078, 8.711], [11.41, 4.652, 4.366], [13.801, 7.273, 9.421], [5.39, 7.085, 10.053], [4.684, 9.619, 5.242], [7.986, 13.477, 0.322], [10.175, 8.232, 4.313], [1.666, 9.96, 2.679], [1.521, 12.949, 11.329], [5.699, 13.257, 6.745], [13.361, 9.989, 2.696]], "Te": [[0.283, 1.56, 3.15], [4.758, 4.962, 11.311], [13.459, 5.176, 5.648], [3.517, 7.864, 8.501], [1.334, 13.6, 8.884], [8.816, 3.292, 1.512], [11.698, 4.032, 11.919], [1.657, 5.784, 8.56], [11.14, 0.002, 10.377], [8.33, 13.578, 2.878], [5.759, 8.576, 12.075], [3.093, 10.966, 11.403], [5.545, 10.577, 3.074], [2.368, 12.393, 2.316], [2.445, 0.853, 12.6], [7.473, 7.007, 8.613], [7.422, 13.818, 10.846], [10.8, 2.247, 4.827], [10.011, 12.281, 13.44], [7.033, 3.377, 5.168], [4.99, 10.925, 7.422], [2.202, 9.06, 5.014], [12.259, 9.247, 0.609], [9.222, 10.21, 5.504], [5.448, 5.918, 1.439], [9.035, 8.048, 2.032], [7.954, 1.63, 13.033], [11.777, 5.323, 1.948], [8.206, 13.541, 6.838], [12.474, 1.914, 13.489], [12.735, 8.394, 4.572], [9.491, 6.026, 5.362], [5.93, 12.095, 13.755], [13.43, 11.87, 12.193], [8.71, 3.275, 8.816], [1.734, 4.594, 0.715], [5.998, 7.449, 5.291], [10.007, 10.549, 9.533], [8.448, 5.386, 12.608], [2.482, 8.627, 0.756], [4.847, 2.063, 1.356], [0.115, 9.623, 8.527], [12.028, 12.993, 6.591], [11.538, 6.369, 8.771], [12.946, 2.669, 8.07], [4.644, 13.976, 4.589], [12.421, 12.327, 3.028], [9.774, 7.781, 12.415], [0.13, 7.458, 11.906], [4.928, 1.232, 8.297], [2.95, 4.037, 5.055]]}}, "structure_relaxed_by_dft": {"cubic_cell_side_angstrom": 14.036, "positions_angstrom": {"Ge": [[2.831, 6.671, 2.728], [9.601, 8.091, 9.861], [4.416, 1.972, 5.703], [13.756, 13.796, 0.972], [11.247, 2.563, 9.651], [3.902, 13.742, 0.339], [13.538, 3.783, 1.135], [2.397, 2.418, 2.95], [6.913, 1.977, 2.675], [0.809, 9.836, 11.333], [10.078, 10.895, 1.812], [10.45, 1.551, 2.228], [6.705, 8.067, 2.985], [11.399, 10.13, 7.387]], "Si": [[13.022, 0.006, 8.625], [6.121, 6.2, 13.173], [7.772, 0.99, 8.651], [11.53, 4.613, 4.255], [13.818, 7.296, 9.567], [5.393, 6.877, 10.315], [4.786, 9.741, 5.217], [7.917, 13.513, 0.129], [10.306, 8.32, 4.422], [1.601, 10.292, 2.651], [1.615, 12.853, 11.385], [5.869, 13.115, 6.688], [13.26, 10.282, 2.723]], "Te": [[13.733, 1.832, 2.856], [4.71, 4.788, 11.599], [13.746, 5.207, 5.248], [3.642, 7.465, 8.554], [1.372, 13.206, 8.907], [8.615, 3.391, 1.336], [11.942, 4.47, 11.352], [1.549, 5.67, 8.616], [11.549, 0.177, 10.705], [8.294, 13.747, 2.696], [5.641, 8.483, 12.268], [3.205, 10.912, 11.607], [5.797, 10.567, 3.064], [2.047, 12.859, 2.148], [2.54, 0.874, 12.484], [7.394, 7.01, 8.745], [7.641, 13.605, 10.669], [10.466, 2.386, 4.784], [9.474, 11.73, 13.363], [6.627, 3.165, 4.93], [5.416, 10.765, 7.482], [2.24, 9.944, 5.08], [12.089, 9.34, 0.717], [9.203, 10.166, 5.604], [5.517, 5.994, 1.649], [9.251, 8.088, 2.043], [8.197, 1.597, 12.791], [11.587, 5.336, 1.79], [8.365, 13.558, 6.662], [12.919, 2.419, 13.049], [12.85, 8.587, 4.535], [9.694, 6.04, 5.312], [5.833, 12.149, 13.71], [13.55, 11.87, 12.448], [8.811, 3.26, 8.868], [2.067, 4.565, 1.107], [5.638, 7.337, 5.276], [9.965, 10.604, 9.626], [8.505, 5.46, 12.578], [2.351, 8.671, 0.94], [4.957, 1.996, 0.956], [0.242, 9.658, 8.793], [12.055, 12.719, 6.758], [11.528, 6.516, 8.705], [13.091, 2.413, 7.822], [4.537, 13.545, 4.627], [12.356, 12.625, 3.014], [9.653, 7.9, 12.427], [0.184, 7.427, 12.067], [5.174, 1.069, 8.26], [2.038, 3.29, 5.509]]}}, "run_times": ["a learned potential's quench at 0.5 K/ps in LAMMPS, 4 melts to a run, 4 runs (400 atoms): 6,172 to 6,231 s each on 4 vCPUs (AMD EPYC).", "a learned potential's quench of 6 small cells in LAMMPS (80 atoms): 215 s on 4 vCPUs (AMD EPYC).", "r²SCAN-D3 relaxation, 6 runs (78 to 82 atoms): 133 to 481 s each on 16 vCPUs (AMD EPYC, Intel Xeon).", "r²SCAN-D3 single point, 6 runs (78 to 82 atoms): 9 to 24 s each on 16 vCPUs (AMD EPYC, Intel Xeon).", "HSE06 single point, 6 runs (78 to 82 atoms): 29 to 47 s each on 16 vCPUs (AMD EPYC, Intel Xeon)."]}